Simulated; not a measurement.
{"formula": "K2GeSi3O9", "space_group": "P6_3/m", "property": "effective masses", "method": {"name": "r²SCAN without spin–orbit coupling or phonons, as the bare bands' conductivity masses, averaged over each edge's carriers at 300 K", "program": "The DFT code and BoltzTraP2 26.3.1", "known_error": "In our tests against HSE06 with spin–orbit coupling, r²SCAN's mean masses were 8% off for the electrons of 12 semiconductors and 13% off for the holes of nine, which were mostly too light."}, "notes": ["A carrier's mass is the harmonic mean over directions.", "The distance to the next band is the least at one k-point, among the states within 0.1 eV of the edge.", "The remaining notes are on the crystal's structure and ground state.", "The gap in r²SCAN is typically 20 to 30% too narrow, by our tests."], "values": {"electron_mass_mₑ": 0.47, "electron_masses_by_direction_mₑ": {"in the ab plane": 0.5, "along c": 0.43}, "electron_density_of_states_mass_mₑ": 0.47, "effective_density_of_conduction_states_at_300_K_per_cm3": 8e+18, "conduction_bottom_at": "Γ", "distance_to_the_next_conduction_band_eV": 1.76, "hole_mass_mₑ": 2.8, "hole_masses_by_direction_mₑ": {"in the ab plane": 3.7, "along c": 1.9}, "hole_density_of_states_mass_mₑ": 5.8, "effective_density_of_valence_states_at_300_K_per_cm3": 3.5e+20, "valence_top_at": "M", "distance_to_the_next_valence_band_eV": 0.0}, "structure": {"cell": {"a": 6.701, "c": 9.73}, "sites": [["K", "4f", "1/3", "2/3", 0.0567], ["Ge", "2b", 0, 0, 0], ["Si", "6h", 0.371, 0.1292, 0.25], ["O", "6h", 0.4887, 0.4112, 0.25], ["O", "12i", 0.018, 0.7779, 0.6088]], "relaxed_in": "r²SCAN", "starting_structure": "a guess, made by putting other elements into another crystal's structure, and relaxing or resizing it with learned potentials"}, "ground_state": {"method": "r²SCAN", "program": "dft", "energy_above_hull_meV_per_atom": 0, "magnetic_order": "none"}, "run_times": {"this_property": ["r²SCAN single point with band energies, 5 runs (30 atoms, 48 k-points): from 6 s (bands at 24 k-points) to 27 s (bands at 320 k-points) on 16 vCPUs (AMD EPYC), summing to 81 s.", "BoltzTraP2, band interpolation and Boltzmann transport (30 atoms, 6 bands, 270 irreducible k-points): 7 s on 4 vCPUs (AMD EPYC).", "Together these used 22 vCPU-minutes."]}}